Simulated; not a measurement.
{"formula": "KS2F9", "space_group": "P-1", "property": "effective masses", "method": {"name": "r²SCAN+rVV10 without spin–orbit coupling or phonons, as the bare bands' conductivity masses, averaged over each edge's carriers at 300 K", "program": "The DFT code and BoltzTraP2 26.3.1"}, "notes": ["A carrier's mass is the harmonic mean over directions.", "The distance to the next band is the least at one k-point, among the states within 0.1 eV of the edge.", "A density-of-states mass gives the effective density of states at 300 K, and can lie under the conductivity mass where a band isn't parabolic.", "Values are capped at 50 mₑ. A heavier mass is only rough, and the interpolation's noise can make it far too light.", "Coordinates of k are in the reciprocal axes of the conventional cell.", "The remaining notes are on the crystal's structure and ground state.", "The gap of a halide in r²SCAN+rVV10 is typically 25 to 35% too narrow, by our tests."], "caution": "Some of these results are doubtful; see the notes after them.", "values": {"electron_mass_mₑ": 31, "electron_masses_by_direction_mₑ": {"at 19° from b": 15, "at 20° from the normal to the bc plane": 43, "at 12° from c": "over 50"}, "electron_mass_within_layers_mₑ": 23, "electron_density_of_states_mass_mₑ": 24, "effective_density_of_conduction_states_at_300_K_per_cm3": 2.9e+21, "conduction_bottom_at": "near k = (0.37, 0.2, −0.37)", "distance_to_the_next_conduction_band_eV": 0.0, "hole_mass_mₑ": 12, "hole_masses_by_direction_mₑ": {"at 25° from [1−1−1]": 6.8, "at 28° from [111]": 13, "at 11° from [11−1]": 29}, "hole_mass_within_layers_mₑ": 10, "hole_density_of_states_mass_mₑ": 8.9, "effective_density_of_valence_states_at_300_K_per_cm3": 6.7e+20, "valence_top_at": "zone-boundary point k = (0.5, −0.5, 0)", "distance_to_the_next_valence_band_eV": 0.02}, "structure": {"cell": {"a": 4.531, "b": 8.598, "c": 9.248, "alpha": 107.42, "beta": 90.85, "gamma": 98.88}, "sites": [["K", "2i", 0.1774, 0.2942, 0.0276], ["S", "2i", 0.1008, 0.4039, 0.6897], ["S", "2i", 0.4045, 0.9508, 0.7163], ["F", "2i", 0.1036, 0.724, 0.4584], ["F", "2i", 0.0729, 0.4398, 0.3257], ["F", "2i", 0.1654, 0.6331, 0.2073], ["F", "2i", 0.1445, 0.9397, 0.8546], ["F", "2i", 0.2792, 0.5442, 0.8846], ["F", "2i", 0.2282, 0.2322, 0.7282], ["F", "2i", 0.3151, 0.0378, 0.3908], ["F", "2i", 0.3945, 0.919, 0.1473], ["F", "2i", 0.4947, 0.7897, 0.7367]], "relaxed_in": "r²SCAN+rVV10", "starting_structure": "a guess, made by putting other elements into another crystal's structure, and relaxing or resizing it with learned potentials"}, "ground_state": {"method": "r²SCAN+rVV10", "program": "dft", "energy_above_hull_meV_per_atom": 41, "magnetic_order": "none"}, "notes_on_the_results": {"notes": ["Electrons, whose edge lies at a point near k = (0.37, 0.2, −0.37): 15.3 mₑ at 19° from b, 42.6 at 20° from the normal to the bc plane and 120 at 12° from c, with a harmonic mean of 30.8. Within the layers the mass runs from 15.3 mₑ at 19° from b to 44.1 at 19° from the normal to the bc plane, with a harmonic mean of 22.7. Their density-of-states mass, with all bands and valleys, is 23.6 mₑ. At the edge's own wavevector, the next band lies 0.04 eV higher. Among the states within 0.1 eV of the edge, that vertical distance falls to zero."], "on_the_method": {"known_error": "We have no test on bands as narrow as its electrons' and holes', whose masses depend strongly on the functional, and whose real carriers often hop as small polarons."}}, "run_times": {"this_property": ["r²SCAN+rVV10 single point with band energies, 5 runs (24 atoms, 36 k-points): from 7 s (bands at 1 k-point) to 43 s (bands at 320 k-points) on 16 vCPUs (Intel Xeon), summing to 2.3 min.", "BoltzTraP2, band interpolation and Boltzmann transport (24 atoms, 4 bands, 356 irreducible k-points): 2 s on 4 vCPUs (Intel Xeon).", "Together these used 37 vCPU-minutes."]}}